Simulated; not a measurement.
{"formula": "LaRhPtAs2", "space_group": "P4/nmm", "property": "Bader charges", "method": {"name": "r²SCAN, with Bader's analysis of the density", "program": "our DFT code", "known_error": "In our tests on over 100 crystals, our DFT code's and VASP's mean charges of an element differed by 0.01 e in the median, and by about 0.3 e at most, in perchlorates, where our DFT code's match a calculation with all the electrons."}, "notes": ["Sites are numbered by element in the order of the structure's list, and are given only where an element's atoms differ by 0.05 e or more.", "A Bader charge is not an oxidation state: in a salt it's usually smaller, and in an alloy it also counts how the atoms share the space.", "Our own script averages the atoms' charges, and gives any maximum of the density on a bond between two like atoms of a non-metal or metalloid to those atoms.", "Electrons between the atoms, as in an electride, count as an atom's unless the density has a maximum there.", "The values leave out spin–orbit coupling.", "The remaining notes are on the crystal's structure and ground state.", "The magnetic orders were compared without spin–orbit coupling, which is strong on Rh, and can change which is lowest.", "r²SCAN can give a metal moments that are too large, or that the real one lacks, and can choose the wrong order."], "caution": "The crystal's structure or ground state is in some doubt; see the notes after the results.", "structure": {"origin_choice": 2, "cell": {"a": 4.378, "c": 10.049}, "sites": [["La", "2c", 0.25, 0.25, 0.2465], ["Pt", "2c", 0.25, 0.25, 0.6226], ["Rh", "2a", 0.75, 0.25, 0], ["As", "2b", 0.75, 0.25, 0.5], ["As", "2c", 0.25, 0.25, 0.8713]], "relaxed_in": "r²SCAN", "starting_structure": "a guess, made by putting other elements into a known structure and scaling its cell"}, "values": {"mean_charges_e": {"La": 1.64, "Rh": -0.43, "Pt": -0.86, "As": -0.18}, "charges_of_unlike_sites_e": {"As1": -0.01, "As2": -0.34}, "mean_basin_volumes_Å3": {"La": 21.0, "Pt": 21.4, "Rh": 18.7, "As": 17.6}}, "ground_state": {"method": "r²SCAN", "program": "our DFT code", "energy_above_hull_meV_per_atom": 58, "magnetic_order": "antiferromagnetic", "kind_of_order_is_decided_in_this_method": false}, "notes_on_the_results": {"notes": ["The remaining notes are on the crystal's structure and ground state.", "The magnetic order is undecided, since the lowest states are too close to rank with confidence."]}, "run_times": {"this_property": ["Our DFT code, r²SCAN single point with Bader charges (20 atoms, 256 k-points, spin-polarised): 40 s on 16 vCPUs (AMD EPYC)."]}}